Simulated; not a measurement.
{"formula": "CmBS3", "space_group": "Pna2_1", "property": "magnetic ground state among collinear orders", "method": {"name": "r²SCAN", "program": "dft", "known_error": "On compounds of Ce, Yb and the actinides in our tests, it told rightly whether a magnet has a net moment or is an antiferromagnet in 29 of 41, and gave moments to 30 of 43 that have no magnetic order."}, "notes": ["The moments are spins alone, and a site's is that within a sphere whose radius is about 0.4 of its atom's shortest bond.", "The values with spin–orbit coupling rest on a further run, with no atom moved and the spins started along c. All the others leave it out.", "Nearly all the compounds of Cm from which the hull is built are copies of like elements' compounds, so a missing competing phase is likelier than usual.", "The gap in r²SCAN is typically 20 to 30% too narrow, by our tests."], "caution": "Some of these results are doubtful; see the notes after them.", "structure": {"cell": {"a": 7.37, "b": 6.11, "c": 8.86}, "sites": [["Cm", "4a", 0.1181, 0.0595, 0], ["B", "4a", 0.1435, 0.5994, 0.1697], ["S", "4a", 0.0045, 0.3854, 0.5082], ["S", "4a", 0.174, 0.8299, 0.298], ["S", "4a", 0.207, 0.865, 0.6987]], "relaxed_in": "r²SCAN", "starting_structure": "a guess, made by putting other elements into another crystal's structure, with its cell estimated from like compounds, by learned potentials and a fit to DFT's volumes"}, "values": {"magnetic_order": "antiferromagnetic", "kind_of_order_is_decided_in_this_method": true, "net_moment_μB_per_formula_unit": 0.0, "site_moments_μB": {"Cm": [6.75, -6.75]}, "with_spin_orbit": {"sizes_of_spin_moments_μB": {"Cm": 6.59}}, "without_it_on_the_same_k_points": {"sizes_of_spin_moments_μB": {"Cm": 6.75}}, "list_of_orders": [{"order": "the ground state's order (spins opposed in all of the Cm–Cm pairs at 4.36 Å, none at 4.82 Å, all at 5.72 Å and none at 6.11 Å)", "energy_meV_per_magnetic_atom": -1.3}, {"order": "spins opposed in all of the Cm–Cm pairs at 4.36 Å, half at 4.82 Å, half at 5.72 Å and none at 6.11 Å", "energy_meV_per_magnetic_atom": -1.2}, {"order": "spins opposed in all of the Cm–Cm pairs at 4.36 Å, half at 4.82 Å, half at 5.72 Å and all at 6.11 Å", "energy_meV_per_magnetic_atom": -1.1}, {"order": "spins opposed in all of the Cm–Cm pairs at 4.36 Å, all at 4.82 Å, none at 5.72 Å and none at 6.11 Å", "energy_meV_per_magnetic_atom": -1.1}, {"order": "parallel spins", "energy_meV_per_magnetic_atom": 0}]}, "ground_state": {"method": "r²SCAN", "program": "dft", "energy_above_hull_meV_per_atom": 0}, "notes_on_the_results": {"notes": ["By their coarse meshes of k-points, the list's energies can be several meV off.", "Spins are opposed in all of the Cm–Cm pairs at 4.36 Å and in none at 4.82 Å. The spins form alternating (012) layers, 1.8 Å apart. The pairs that S bridges at over 140° are Cm–S–Cm at 5.72 Å (152 to 155°), all opposed; and Cm–S–Cm at 6.11 Å (147°), all parallel.", "This is the lowest state found from 14 collinear starts. The list's distances and energies, per Cm, are from rougher runs with fewer k-points, on the structure relaxed from parallel spins. With the full k-points, and relaxed only where that promised a gain, this state lies 1.3 meV per Cm below parallel spins. Relaxing this order promised next to no gain, so its structure is the one to which the parallel start relaxed. The list leaves out further states, from −0.4 up."]}}